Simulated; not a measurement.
{"material": "I-42d CuInS₂(110) on Fm-3m RbCl(110)", "family": "junctions of semiconductors and insulators", "design": {"substrate": "RbCl", "film": "CuInS2", "fit": 1}, "method": "One abrupt interface between two stoichiometric slabs in vacuum, at 0 K, with the film strained to the substrate. Indices are on the axes of each space group's standard setting. Each crystal was relaxed beforehand in r²SCAN+rVV10 in VASP. The learned potential PET-MAD ranked its faces and endings, and with D3 chose the arrangement, and but for magnetic metals and some other magnets set the film's thinning and inner displacements and each slab's far face, which DFT holds as they are. r²SCAN+rVV10 in our DFT code (PAW, 480 eV, dipole correction) relaxed up to 6 Å on each side of the interface, and the same atoms of each slab alone, for up to three pairs of endings. The values are those of the pair with the highest work of separation less the cost of its two cuts, which is the potential's less what the bare slabs gain in DFT. Band edges are those of the unstrained bulk crystals in HSE06, plus any spin–orbit shift from r²SCAN in VASP, lined up by the atoms' potentials in each slab's middle, and followed to the interface along any field there.", "check_against_measurements": {"summary": "The valence offsets were compared with published measurements on 103 pairs, whatever face was measured, and the conduction offsets on 40, many of them derived from measured gaps. They were 0.91 and 0.93 eV off (root mean square). Half of the valence offsets were within 0.38 eV, but 19 missed by over 1 eV, and the worst by 3.9 eV. Sorted afterwards, those with a face that is said to be made neutral by a partly filled plane, or with a warning of a field, did no better than predicting no change, and those with a gap of over 6 eV were about 1.2 eV off. The work and the dipole are unchecked. About a fifth of the library was added after this comparison: most of its magnets, ordered alloys and semimetals, every crystal of over 24 atoms, and those with Pr, Nd or a noble gas.", "properties": {"valence offset": {"bar": "missed, with a mean error in a change of 0.92 eV, against a bar of 0.35 and 1.76 for predicting no change", "least_change_taken_as_resolved": "0.95 eV"}, "conduction offset": {"bar": "missed, with a mean error in a change of 0.70 eV, against a bar of 0.35 and 1.42 for predicting no change", "least_change_taken_as_resolved": "0.95 eV"}}}, "known_limit": "Our DFT code often warns that a k-mesh, which is shifted off Γ, lacks the crystal's symmetry. For 107 bulk crystals with that warning, the HSE06 gaps were within 0.1 eV of VASP's. Its effect on the slabs is untested.", "warnings": ["Nothing tests how far the two crystals would react in time, or whether this interface could be grown. Other faces, endings or oxygen contents can give very different values."], "substrate": {"formula": "RbCl", "space_group": "Fm-3m", "lattice_lengths_A": [6.553, 6.553, 6.553], "face": "(110)", "cells_in_the_ending": 1, "outer_planes_before_relaxing": "RbCl, RbCl at 2.3 Å", "on_the_relaxed_bare_face": "each element's outermost atom lies at a depth of 0.0 Å for Cl and 0.0 Å for Rb", "hse06_gap_eV": 6.29, "r2scan_rvv10_gap_without_spin_orbit_coupling_eV": 5.52, "spin_orbit_coupling_included": true, "bare_ionisation_energy_eV": 6.99, "bare_electron_affinity_eV": 0.7}, "film": {"formula": "CuInS2", "space_group": "I-42d", "lattice_lengths_A": [5.497, 5.497, 11.102], "face": "(110)", "cells_in_the_ending": 1, "outer_planes_before_relaxing": "CuInS₂, CuInS₂ at 2.1 Å", "on_the_relaxed_bare_face": "each element's outermost atom lies at a depth of 0.0 Å for S, 0.7 Å for In and 0.7 Å for Cu", "note": "The lattice lengths are the unstrained crystal's, and the bare levels the strained film's.", "hse06_gap_eV": 1.19, "r2scan_rvv10_gap_without_spin_orbit_coupling_eV": 0.36, "spin_orbit_coupling_included": true, "bare_ionisation_energy_eV": 5.81, "bare_electron_affinity_eV": 4.62}, "fit": "2 cells of CuInS₂(110) on 3 of RbCl(110), with [1-10] along [1-1-2], in 91.1 Å² and 144 atoms; the film is strained by +3.2% and +2.2% in the plane and −2.3% along its normal", "values": {"valence_offset_eV": 3.13, "conduction_offset_eV": -1.97, "work_of_separation_J_per_m2": 0.43, "shortest_distance_across_A": 2.55, "interface_dipole_eV": 1.95, "alignment": "straddling (type I), with the lower conduction edge in CuInS₂ and the higher valence edge in CuInS₂"}, "standard_errors": {}, "definitions": {"valence_offset_eV": "The film's valence edge less the substrate's.", "conduction_offset_eV": "The film's conduction edge less the substrate's.", "work_of_separation_J_per_m2": "The energy to part the interface into two relaxed slabs, with the film still strained.", "shortest_distance_across_A": "The shortest distance between an atom of the substrate and one of the film.", "interface_dipole_eV": "How far joining raises the film's levels against the substrate's, from where a common vacuum level puts them."}, "search": ["the learned potential PET-MAD, with D3's dispersion, relaxed 32 placings, and has a work of separation of 0.46 J/m² for this one", "RbCl ends, before relaxing and in one cell of its face, in RbCl, RbCl at 2.3 Å", "CuInS₂ ends, before relaxing and in one cell of its face, in CuInS₂, CuInS₂ at 2.1 Å"], "other_endings": [], "bonding": "shortest distance across 2.55 Å (In–Cl, the film's atom first); contacts within 1.17 times their covalent radii and 0.7 Å of both atoms' shortest: In–Cl 2.2 per nm² at 2.55–2.64 Å, S–Rb 4.4 per nm² at 3.07–3.41 Å, Cu–Rb 2.2 per nm² at 3.37–3.80 Å", "structure": {"cell_A": [[4.634, 6.553, 0.0], [-9.268, 6.553, 0.0], [0.0, 0.0, 53.76]], "symbols": "Rb Cl Rb Cl Rb Cl Rb Cl Rb Cl Rb Cl Rb Cl Rb Cl Rb Cl Rb Cl Rb Cl Rb Cl Rb Cl Rb Cl Rb Cl Rb Cl Rb Cl Rb Cl Rb Cl Rb Cl Rb Cl Rb Cl Rb Cl Rb Cl S Cu In S S Cu In S S Cu In S S Cu In S S Cu In S S Cu In S S Cu In S S Cu In S S Cu In S S Cu In S S Cu In S S Cu In S S Cu In S S Cu In S S Cu In S S Cu In S S Cu In S S Cu In S S Cu In S S Cu In S S Cu In S S Cu In S S Cu In S S Cu In S", "substrate_atoms": 48, "positions_from_the_learned_potential_A": [[-2.32, 9.83, 6.96], [-2.31, 6.55, 6.95], [-4.63, 6.56, 9.18], [-4.64, 9.83, 9.15], [-2.32, 9.83, 11.52], [-2.32, 6.55, 11.52], [-4.63, 6.55, 13.84], [-4.63, 9.83, 13.84], [-2.32, 9.83, 16.16], [-2.32, 6.55, 16.16], [-4.63, 6.55, 18.47], [-4.63, 9.83, 18.47], [-2.33, 9.79, 20.72], [-2.27, 6.52, 20.84], [-4.49, 6.2, 23.11], [-3.69, 10.16, 23.75], [2.31, 3.28, 6.96], [-6.94, 6.55, 6.95], [-9.26, 6.56, 9.18], [-0.0, 3.28, 9.15], [2.32, 3.28, 11.52], [-6.95, 6.55, 11.52], [0.0, 0.0, 13.84], [-0.0, 3.28, 13.84], [2.32, 3.28, 16.16], [-6.95, 6.55, 16.16], [0.0, 0.0, 18.47], [-0.0, 3.28, 18.47], [2.19, 3.29, 20.9], [-6.89, 6.64, 20.84], [4.6, 6.54, 22.91], [-0.4, 3.4, 23.37], [-2.32, 3.28, 6.96], [2.33, 6.55, 6.95], [0.01, 6.56, 9.18], [-4.64, 3.28, 9.15], [-2.32, 3.28, 11.52], [2.32, 6.55, 11.52], [-0.0, 6.55, 13.84], [0.0, 9.83, 13.84], [-2.32, 3.28, 16.16], [2.32, 6.55, 16.16], [-0.0, 6.55, 18.47], [0.0, 9.83, 18.47], [-2.29, 3.24, 20.68], [2.26, 6.46, 20.83], [-0.02, 6.67, 23.49], [0.03, 9.63, 22.62], [-5.95, 7.46, 46.69], [-3.33, 3.07, 46.08], [-1.02, 6.18, 46.09], [-1.42, 3.94, 46.81], [1.99, 4.05, 44.85], [-0.29, 3.4, 44.9], [-4.72, 6.55, 44.75], [-0.15, 1.02, 44.65], [-1.32, 4.2, 42.96], [-8.25, 6.54, 42.91], [-3.64, 3.24, 42.88], [-6.05, 7.29, 42.75], [-0.26, 0.74, 41.08], [2.17, 6.53, 40.97], [-0.15, 3.25, 40.97], [2.18, 4.19, 40.86], [-5.93, 7.47, 39.18], [-3.63, 3.25, 39.07], [-8.26, 6.52, 39.07], [-1.42, 4.01, 38.96], [2.05, 4.01, 37.28], [-0.15, 3.25, 37.17], [2.17, 6.52, 37.17], [-0.14, 0.92, 37.06], [-1.29, 4.19, 35.38], [-8.26, 6.52, 35.27], [-3.62, 3.25, 35.27], [-6.06, 7.29, 35.17], [-0.26, 0.74, 33.48], [2.17, 6.53, 33.37], [-0.15, 3.25, 33.37], [2.18, 4.19, 33.27], [-5.93, 7.47, 31.58], [-3.63, 3.25, 31.47], [-8.26, 6.52, 31.47], [-1.42, 4.01, 31.37], [2.04, 4.02, 29.69], [-0.17, 3.28, 29.54], [2.17, 6.52, 29.57], [-0.15, 0.93, 29.5], [-1.3, 4.18, 27.71], [-8.3, 6.47, 27.71], [-3.63, 3.24, 27.71], [-6.13, 7.33, 27.62], [-0.24, 0.62, 25.91], [2.4, 6.32, 26.4], [0.0, 3.02, 25.91], [2.19, 4.19, 25.69], [1.0, 7.46, 46.69], [-5.65, 9.63, 46.08], [-7.97, 6.18, 46.09], [-3.74, 10.5, 46.81], [-4.96, 4.05, 44.85], [-2.61, 9.95, 44.9], [2.23, 6.55, 44.75], [-2.47, 7.58, 44.65], [-3.63, 10.75, 42.96], [-1.3, 6.54, 42.91], [-5.96, 9.8, 42.88], [0.9, 7.29, 42.75], [-2.58, 7.29, 41.08], [-4.79, 6.53, 40.97], [-2.46, 9.8, 40.97], [-4.77, 4.19, 40.86], [1.02, 7.47, 39.18], [-5.95, 9.8, 39.07], [-1.31, 6.52, 39.07], [-3.74, 10.57, 38.96], [-4.9, 4.01, 37.28], [-2.47, 9.8, 37.17], [-4.78, 6.52, 37.17], [-2.45, 7.47, 37.06], [-3.61, 10.75, 35.38], [-1.31, 6.52, 35.27], [-5.94, 9.8, 35.27], [0.89, 7.29, 35.17], [-2.58, 7.29, 33.48], [-4.79, 6.53, 33.37], [-2.46, 9.8, 33.37], [-4.77, 4.19, 33.27], [1.02, 7.47, 31.58], [-5.95, 9.8, 31.47], [-1.31, 6.52, 31.47], [-3.74, 10.57, 31.37], [-4.9, 4.01, 29.72], [-2.46, 9.79, 29.58], [-4.78, 6.51, 29.58], [-2.46, 7.45, 29.47], [-3.59, 10.7, 27.78], [-1.45, 6.5, 27.6], [-5.91, 9.83, 27.69], [0.79, 7.29, 27.61], [-2.52, 7.2, 25.7], [-4.46, 6.41, 26.47], [-2.41, 9.63, 25.85], [-4.84, 4.24, 25.82]], "relaxed_positions_A": [[-2.32, 9.83, 6.96], [-2.31, 6.55, 6.95], [-4.63, 6.56, 9.18], [-4.64, 9.83, 9.15], [-2.32, 9.83, 11.52], [-2.32, 6.55, 11.52], [-4.63, 6.55, 13.84], [-4.63, 9.83, 13.84], [-2.32, 9.83, 16.16], [-2.32, 6.55, 16.16], [-4.63, 6.55, 18.47], [-4.63, 9.83, 18.47], [-2.34, 9.78, 20.74], [-2.28, 6.51, 20.8], [-4.5, 6.2, 23.11], [-3.71, 10.15, 23.72], [2.31, 3.28, 6.96], [-6.94, 6.55, 6.95], [-9.26, 6.56, 9.18], [-0.0, 3.28, 9.15], [2.32, 3.28, 11.52], [-6.95, 6.55, 11.52], [0.0, 0.0, 13.84], [0.0, 3.28, 13.84], [2.32, 3.28, 16.16], [-6.95, 6.55, 16.16], [0.0, 0.0, 18.47], [0.0, 3.28, 18.47], [2.21, 3.29, 20.93], [-6.9, 6.63, 20.81], [4.61, 6.54, 22.91], [-0.39, 3.39, 23.34], [-2.32, 3.28, 6.96], [2.33, 6.55, 6.95], [0.01, 6.56, 9.18], [-4.64, 3.28, 9.15], [-2.32, 3.28, 11.52], [2.32, 6.55, 11.52], [0.0, 6.55, 13.84], [0.0, 9.83, 13.84], [-2.32, 3.28, 16.16], [2.32, 6.55, 16.16], [0.0, 6.55, 18.47], [0.0, 9.83, 18.47], [-2.29, 3.24, 20.7], [2.28, 6.46, 20.8], [-0.01, 6.67, 23.5], [0.03, 9.62, 22.61], [-5.96, 7.45, 46.7], [-3.34, 3.07, 46.09], [-1.03, 6.17, 46.1], [-1.43, 3.94, 46.82], [1.98, 4.04, 44.86], [-0.3, 3.39, 44.91], [-4.73, 6.54, 44.76], [-0.15, 1.02, 44.66], [-1.32, 4.19, 42.97], [-8.26, 6.53, 42.93], [-3.65, 3.23, 42.89], [-6.06, 7.29, 42.76], [-0.27, 0.73, 41.09], [2.16, 6.52, 40.98], [-0.15, 3.24, 40.98], [2.17, 4.19, 40.87], [-5.93, 7.46, 39.19], [-3.63, 3.24, 39.08], [-8.26, 6.52, 39.08], [-1.43, 4.01, 38.98], [2.05, 4.0, 37.29], [-0.16, 3.24, 37.18], [2.16, 6.51, 37.18], [-0.14, 0.91, 37.08], [-1.3, 4.19, 35.39], [-8.27, 6.52, 35.28], [-3.63, 3.24, 35.28], [-6.06, 7.28, 35.18], [-0.27, 0.73, 33.49], [2.16, 6.52, 33.39], [-0.15, 3.24, 33.38], [2.17, 4.19, 33.28], [-5.93, 7.46, 31.59], [-3.63, 3.24, 31.49], [-8.26, 6.52, 31.48], [-1.43, 4.01, 31.38], [2.03, 4.01, 29.69], [-0.18, 3.27, 29.55], [2.16, 6.51, 29.59], [-0.16, 0.92, 29.5], [-1.3, 4.19, 27.71], [-8.3, 6.46, 27.72], [-3.63, 3.24, 27.7], [-6.13, 7.33, 27.62], [-0.22, 0.63, 25.91], [2.42, 6.34, 26.4], [0.01, 3.03, 25.92], [2.19, 4.21, 25.68], [0.99, 7.45, 46.7], [-5.66, 9.62, 46.09], [-7.98, 6.17, 46.1], [-3.75, 10.49, 46.82], [-4.97, 4.04, 44.86], [-2.61, 9.94, 44.91], [2.22, 6.54, 44.76], [-2.47, 7.57, 44.66], [-3.64, 10.75, 42.97], [-1.31, 6.53, 42.93], [-5.97, 9.79, 42.89], [0.89, 7.29, 42.76], [-2.59, 7.28, 41.09], [-4.79, 6.52, 40.98], [-2.47, 9.79, 40.98], [-4.78, 4.19, 40.87], [1.02, 7.46, 39.19], [-5.95, 9.79, 39.08], [-1.31, 6.52, 39.08], [-3.75, 10.56, 38.98], [-4.9, 4.0, 37.29], [-2.47, 9.8, 37.18], [-4.79, 6.51, 37.18], [-2.46, 7.46, 37.08], [-3.62, 10.74, 35.39], [-1.32, 6.52, 35.28], [-5.95, 9.79, 35.28], [0.89, 7.28, 35.18], [-2.59, 7.28, 33.49], [-4.79, 6.52, 33.39], [-2.47, 9.79, 33.38], [-4.78, 4.19, 33.28], [1.02, 7.46, 31.59], [-5.95, 9.79, 31.49], [-1.31, 6.52, 31.48], [-3.75, 10.56, 31.38], [-4.91, 4.0, 29.71], [-2.47, 9.78, 29.59], [-4.79, 6.5, 29.6], [-2.46, 7.45, 29.47], [-3.59, 10.71, 27.78], [-1.44, 6.5, 27.6], [-5.92, 9.83, 27.69], [0.79, 7.29, 27.6], [-2.52, 7.2, 25.7], [-4.45, 6.42, 26.47], [-2.41, 9.64, 25.85], [-4.84, 4.26, 25.81]], "largest_force_eV_per_A": 0.037}, "run_times": ["structure search with the learned potential PET-MAD and D3 (144 atoms): 222 s on 16 vCPUs (Intel Xeon).", "r²SCAN+rVV10 potentials and edges of a bulk crystal in our DFT code, 2 runs (2 to 8 atoms): 4 to 5 s each on 16 vCPUs (AMD EPYC).", "HSE06 band edges of a bulk crystal in our DFT code, 2 runs (2 to 8 atoms): 5 to 9 s each on 16 vCPUs (AMD EPYC).", "r²SCAN+rVV10 relaxation of a slab in our DFT code, 3 runs (48 to 144 atoms): 28 to 199 s each on 16 vCPUs (Intel Xeon).", "r²SCAN+rVV10 single point of a slab in our DFT code, 3 runs (48 to 144 atoms): 57 to 199 s each on 16 vCPUs (Intel Xeon)."]}